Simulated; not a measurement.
{"series": "OH replaced by X (3.4 per nm²), on amorphous Si₂N₂O with 1.7 NH₂, 3.4 OH and 3.4 NH per nm²", "what_changes": "the halogen X", "about": "These values are gathered from the members' own records, and the series may have further members that aren't given here. A pair of members is compared in the methods that have both. The methods disagree on it if two put it in opposite orders, each by more than any stated margin, and it's otherwise too close to tell if one is within that margin. Signs are counted likewise. A percentage is null where the mean size is within the margin. Agreement between methods doesn't show that they're right.", "quantities": [{"quantity": "the mean energy of OH(surface) + HX(g) → X(surface) + H₂O(g), in eV"}, {"quantity": "the rise of the vacuum level over the slab's inside, in eV", "methods_and_checks": [{"for": ["F", "Cl"], "about": "r²SCAN+rVV10, on the lowest structures that a search on learned potentials and DFT's relaxations found. A mean or a change counts from the starting surface. RPBE, rev-vdW-DF2 and HSE06 are single points on the r²SCAN+rVV10 structures and lattice, and of those only rev-vdW-DF2 has dispersion. The cell keeps the untreated lattice, so a modified layer can be strained. Energies have no zero-point, thermal or spin–orbit terms, and none is a barrier. These values haven't been checked against measurements. A rebuilt layer's shift of levels depends on the structure that its search ended in, which all the methods share. In 76 such layers a second search moved it by a mean 22% (0.24 eV) in r²SCAN+rVV10, and by up to 2 eV, with a change of sign. It moved 78 plain overlayers' shifts by a mean 4%, and seven of those by 0.05 to 0.5 eV."}, {"for": ["Br"], "about": "r²SCAN+rVV10, on the lowest structures that a search on learned potentials and DFT's relaxations found. A mean or a change counts from the starting surface. RPBE, rev-vdW-DF2 and HSE06 are single points on the r²SCAN+rVV10 structures and lattice, and of those only rev-vdW-DF2 has dispersion. The cell keeps the untreated lattice, so a modified layer can be strained. Energies have no zero-point, thermal or spin–orbit terms, and none is a barrier. These values haven't been checked against measurements. "}], "agreement": {"margin": 0.03, "all methods": {"on_each_pair's_order": {"agree": 3, "disagree": 0}}, "RPBE against r²SCAN+rVV10": {"on_each_pair's_order": {"agree": 3, "disagree": 0}, "mean_difference": -0.00333, "mean_absolute_difference_as_percent_of_the_mean_size": 8.1}, "rev-vdW-DF2 against r²SCAN+rVV10": {"on_each_pair's_order": {"agree": 3, "disagree": 0}, "mean_difference": -0.02, "mean_absolute_difference_as_percent_of_the_mean_size": 16.2}, "HSE06 against r²SCAN+rVV10": {"on_each_pair's_order": {"agree": 3, "disagree": 0}, "mean_difference": -0.00333, "mean_absolute_difference_as_percent_of_the_mean_size": 8.1}}}]}